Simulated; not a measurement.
{"material": "amorphous Si₇₇Y₁₈La₅ oxide", "family": "silicate, aluminate and oxynitride glasses", "design": {"Al": 0, "Mg": 0, "Sr": 0, "La": 5, "Y": 18, "Sc": 0, "Ta": 0, "Ti": 0, "nitrogen": 0}, "nominal_atomic_percent": {"Si": 26.69, "Y": 6.24, "La": 1.73, "O": 65.34}, "method": "One small cell of this glass, which a learned potential quenched from the melt. r²SCAN in the DFT code relaxed the atoms without spin, in a cell whose volume the potential had set, and HSE06 was run on the result. A gap lies between a cell's highest filled and lowest empty levels at Γ, so tail and defect states count. The formation energy is from the elements' crystals and O₂ and N₂ molecules, with no correction. The quench is many orders of magnitude faster than any real melt's, and the glass has no hydrogen or pores, so a deposited film may be denser or lighter. This composition may crystallise or unmix when it is really melted.", "check_against_measurements": "None of these values has been checked against measurements.", "atoms_in_the_cell": {"La": 2, "O": 54, "Si": 21, "Y": 6}, "shows_crystalline_order": false, "formation_energy_ev_per_atom": -3.142, "r2scan_gap_ev": 4.488, "hse06_gap_ev": 6.108, "relaxation": {"converged": true, "steps": 7, "energy_change_ev": -0.113, "largest_force_left_ev_per_angstrom": 0.072}, "structure_from_the_learned_potential": {"cubic_cell_side_angstrom": 10.71, "positions_angstrom": {"La": [[10.358, 5.848, 8.242], [8.513, 0.817, 1.225]], "O": [[7.224, 10.075, 7.05], [8.624, 3.867, 7.517], [0.374, 6.506, 5.868], [9.154, 10.241, 5.219], [7.071, 2.98, 1.057], [3.318, 7.716, 10.382], [9.763, 2.678, 0.292], [0.751, 7.732, 9.626], [3.155, 6.755, 5.718], [6.454, 0.625, 0.151], [2.619, 2.578, 6.327], [9.202, 1.174, 7.33], [2.243, 10.014, 9.309], [3.114, 10.526, 3.222], [4.636, 2.347, 4.097], [5.372, 4.021, 6.102], [5.939, 7.104, 10.135], [8.371, 7.947, 0.393], [9.544, 7.849, 4.289], [10.625, 5.79, 1.302], [1.489, 8.919, 1.682], [1.785, 4.593, 4.83], [2.784, 7.947, 7.885], [1.307, 1.475, 10.265], [8.209, 6.289, 9.053], [5.242, 8.239, 6.807], [2.58, 5.341, 1.811], [10.642, 3.006, 5.999], [0.627, 3.548, 2.256], [0.893, 0.771, 2.116], [4.913, 4.25, 1.035], [4.627, 4.917, 3.594], [1.544, 2.068, 4.159], [1.884, 5.124, 7.413], [9.387, 5.288, 3.994], [3.386, 1.902, 8.771], [6.724, 0.952, 2.943], [8.927, 2.215, 3.168], [4.737, 0.082, 6.486], [4.705, 6.765, 1.729], [6.866, 3.541, 3.91], [5.33, 9.842, 8.901], [2.957, 2.509, 1.874], [7.486, 1.516, 5.451], [7.409, 5.409, 0.669], [9.405, 9.654, 2.484], [0.053, 3.033, 8.538], [8.635, 6.342, 6.4], [4.656, 5.926, 7.776], [6.055, 4.092, 9.346], [3.916, 0.507, 0.112], [5.225, 9.148, 0.779], [1.233, 4.165, 10.464], [0.757, 9.736, 4.106]], "Si": [[5.332, 3.75, 4.512], [1.18, 4.776, 1.286], [5.29, 10.358, 10.411], [3.996, 7.21, 7.082], [1.633, 10.104, 2.736], [2.235, 8.382, 9.354], [1.424, 3.11, 5.402], [9.569, 6.435, 5.08], [7.498, 1.996, 3.908], [8.254, 0.348, 6.276], [4.754, 7.668, 0.399], [2.699, 0.827, 9.721], [9.863, 9.405, 4.024], [9.711, 2.721, 7.314], [1.856, 5.798, 5.922], [1.551, 2.197, 2.521], [4.176, 5.293, 2.087], [6.372, 4.156, 0.201], [7.514, 6.793, 10.427], [0.376, 2.776, 10.108], [5.633, 9.762, 7.294]], "Y": [[4.994, 1.831, 1.81], [3.782, 3.788, 7.829], [3.441, 0.851, 5.081], [6.904, 5.236, 7.485], [10.443, 7.957, 1.013], [8.959, 4.214, 2.214]]}}, "structure_relaxed_by_dft": {"cubic_cell_side_angstrom": 10.71, "positions_angstrom": {"La": [[10.329, 5.874, 8.185], [8.488, 0.803, 1.261]], "O": [[7.237, 10.071, 7.041], [8.619, 3.847, 7.477], [0.403, 6.51, 5.862], [9.147, 10.261, 5.181], [7.058, 2.985, 1.103], [3.339, 7.733, 10.378], [9.725, 2.685, 0.284], [0.771, 7.739, 9.635], [3.194, 6.751, 5.719], [6.407, 0.659, 0.186], [2.597, 2.579, 6.343], [9.216, 1.157, 7.311], [2.246, 10.01, 9.267], [3.127, 10.607, 3.194], [4.602, 2.322, 4.1], [5.315, 4.018, 6.094], [5.945, 7.096, 10.157], [8.42, 7.919, 0.354], [9.597, 7.867, 4.278], [10.638, 5.766, 1.282], [1.511, 8.973, 1.657], [1.805, 4.609, 4.826], [2.796, 7.935, 7.884], [1.253, 1.416, 10.282], [8.163, 6.262, 9.025], [5.262, 8.231, 6.839], [2.572, 5.349, 1.78], [10.637, 3.043, 5.999], [0.613, 3.541, 2.25], [0.871, 0.793, 2.122], [4.913, 4.268, 1.009], [4.59, 4.895, 3.58], [1.545, 2.08, 4.172], [1.904, 5.128, 7.396], [9.386, 5.315, 3.978], [3.339, 1.919, 8.817], [6.718, 0.961, 2.968], [8.912, 2.225, 3.185], [4.736, 0.071, 6.51], [4.701, 6.776, 1.753], [6.829, 3.544, 3.934], [5.355, 9.847, 8.914], [2.936, 2.533, 1.866], [7.478, 1.528, 5.462], [7.431, 5.406, 0.672], [9.447, 9.659, 2.47], [0.045, 2.996, 8.539], [8.673, 6.356, 6.392], [4.666, 5.911, 7.793], [6.105, 4.086, 9.349], [3.878, 0.472, 0.122], [5.25, 9.153, 0.797], [1.247, 4.107, 10.464], [0.796, 9.763, 4.108]], "Si": [[5.283, 3.73, 4.51], [1.181, 4.744, 1.267], [5.281, 10.364, 10.431], [4.016, 7.2, 7.098], [1.654, 10.143, 2.723], [2.25, 8.38, 9.345], [1.421, 3.135, 5.401], [9.596, 6.453, 5.063], [7.482, 2.017, 3.922], [8.253, 0.349, 6.255], [4.765, 7.672, 0.413], [2.668, 0.812, 9.732], [9.901, 9.431, 4.009], [9.716, 2.709, 7.306], [1.888, 5.811, 5.916], [1.55, 2.202, 2.537], [4.168, 5.287, 2.069], [6.393, 4.151, 0.215], [7.526, 6.784, 10.418], [0.352, 2.744, 10.114], [5.642, 9.763, 7.301]], "Y": [[4.964, 1.776, 1.825], [3.75, 3.779, 7.838], [3.412, 0.841, 5.121], [6.895, 5.196, 7.486], [10.48, 7.95, 1.04], [8.967, 4.21, 2.202]]}}, "run_times": ["a learned potential's quench at 7 K/ps in LAMMPS, 4 melts to a run, 4 runs (401 atoms): 3,511 to 3,870 s each on 4 vCPUs (AMD EPYC).", "a learned potential's quench of 6 small cells in LAMMPS (81 atoms): 211 s on 4 vCPUs (AMD EPYC).", "r²SCAN relaxation, 6 runs (78 to 83 atoms): 46 to 171 s each on 16 vCPUs (Intel Xeon).", "r²SCAN single point, 6 runs (78 to 83 atoms): 8 to 23 s each on 16 vCPUs (Intel Xeon).", "HSE06 single point, 6 runs (78 to 83 atoms): 23 to 37 s each on 16 vCPUs (Intel Xeon)."]}